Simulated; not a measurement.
{"title": "Diffusion of Pt through Nb₄N₃, as an interstitial", "series": ["Guests in Nb₄N₃, between the sites", "Pt in conducting nitrides, between the sites"], "method": "Plane-wave PAW DFT in our DFT code, in a neutral periodic cell of the ideal crystal, of fixed size, at 0 K, with no zero-point energy or spin–orbit coupling. The learned potentials PET-MAD-S 1.6 and PET-OMat-S 1.0 proposed starting structures, and give none of the values. r²SCAN relaxed them with quicker settings: a 2×2×2 k-mesh, a smearing of 0.2 eV, coarser grids, larger cores for a host's late metals, and plane waves that fade out around 390 eV. r²SCAN's energies are single points at those structures, on a 6×6×6 mesh (interpolated from a coarser one) with that cutoff at 570 eV and a search for lower electronic and magnetic states, and are extrapolated from a smearing of 0.1 eV to none. PBEsol, RPBE and optB86b-vdW gave single points on the coarse mesh, with spin only where r²SCAN has moments and with those structures stretched to each one's own lattice, and take r²SCAN's correction for the mesh.", "search": "As the barrier was high, each potential first led a narrow search of its own. Since a low form had been set aside, a wider search let a displaced atom go about 6.1 Å from the guest, in place of 4.7. That one is kept, and with the quicker settings its highest saddle lay 0.51 eV lower in r²SCAN. In it the potential found 26 forms and tried 119 paths between them. Over all the searches, r²SCAN made 61 relaxations, screened the saddles that could matter by single points, and made 35 climbing-image elastic bands, from bent starts. No saddle's vibrations were calculated. The search lets the guest push out a host atom that stays near, but adds no other defect to the ideal crystal. This is diffusion through the perfect lattice, while in a real film grain boundaries are often much faster.", "definitions": "The migration barrier is the highest saddle of the lowest path found on which the guest can travel without end, over the defect's lowest form. The highest saddle over the guest's own element is the solution energy plus the barrier. The guest comes from face-centred cubic Pt. A relaxation volume is by how much the defect would swell the crystal at a fixed shape (which the bulk modulus also assumes), and directions are on the conventional cell's three axes.", "known_errors": "Interstitials' barriers in compounds haven't been checked against measurements. In tests, a final mesh 1.6 times as dense moved 9 barriers by 0.01 eV on average (0.4% of their size, and 0.03 eV at most), and 21 vacancies' formation energies by 0.03 eV on average (1.4% of their size, and 0.13 eV at most). Cells of twice the size moved 14 barriers by 0.09 eV on average (3.0% of their size, and 0.39 eV at most), and 12 vacancies' formation energies by 0.07 eV on average (2.3% of their size, and 0.29 eV at most). VASP in our DFT code's place moved 7 barriers by 0.01 eV on average (0.3% of their size, and 0.02 eV at most), and 4 vacancies' formation energies by 0.01 eV on average (0.3% of their size, and 0.02 eV at most). The search can miss a lower path or form. Of 53 routes that a test searched again, twice as hard and with other potentials, 4 ended with a saddle or a resting form over 0.1 eV lower, and 2 with one that much higher, by up to 23% of the barrier. ", "host": {"name": "Nb₄N₃", "structure": "Nb₄N₃ type, which is rock salt with ordered vacancies on a quarter of the nitrogen sites", "space_group": "I4/mmm (139)", "r²SCAN lattice constants, Å": [4.396, 4.396, 8.615], "r²SCAN bulk modulus, GPa": 299, "supercell": "112 sites, at least 12.31 Å from their images", "formation energy, eV per atom": {"r²SCAN": -1.13, "PBEsol": -1.17, "RPBE": -0.84, "optB86b-vdW": -1.16}, "r²SCAN mean Bader charges, e": {"Nb": 1.36, "N": -1.82}, "r²SCAN chemical potentials, in eV from the pure elements'": {"Nb-rich (where N vacancies cost nothing)": {"Nb": -0.1, "N": -2.51}, "N-rich (where Nb vacancies cost nothing)": {"Nb": -1.73, "N": -0.34}}}, "values": {"migration barrier, eV": {"r²SCAN": 3.31, "PBEsol": 3.54, "RPBE": 3.22, "optB86b-vdW": 3.43}, "solution energy, eV": {"r²SCAN": 3.89, "PBEsol": 3.94, "RPBE": 3.8, "optB86b-vdW": 3.77}, "highest saddle over the guest's own element, eV": {"r²SCAN": 7.2, "PBEsol": 7.47, "RPBE": 7.02, "optB86b-vdW": 7.2}, "directions": "That barrier is for travel within the (0 0 1) plane or any equivalent.", "migration barrier in all three dimensions (an upper bound), eV": {"r²SCAN": 3.96, "PBEsol": 4.21, "RPBE": 3.72, "optB86b-vdW": 4.05}, "agreement": "r²SCAN, PBEsol, RPBE and optB86b-vdW put the migration barrier from 3.22 to 3.54 eV, a spread of 10% of r²SCAN's value."}, "rates": {"about": "Each is log₁₀ of a rate in s⁻¹, as ν exp(−E/kT) with that functional's energy. ν is 2.6 THz, the frequency in a sine-shaped well of the limiting hop's r²SCAN height, length and mass. That leaves out the entropy and the number of equivalent hops, which can add two or more decades, and an error of 0.1 eV is 0.75 decades at 400 °C.", "one interstitial's passages over the highest saddle": {"100 °C": {"r²SCAN": -32.3, "PBEsol": -35.3, "RPBE": -31.1, "optB86b-vdW": -33.9}, "400 °C": {"r²SCAN": -12.4, "PBEsol": -14.1, "RPBE": -11.7, "optB86b-vdW": -13.2}, "800 °C": {"r²SCAN": -3.1, "PBEsol": -4.2, "RPBE": -2.7, "optB86b-vdW": -3.7}}}, "the lowest form, in r²SCAN": {"form": "The guest lies off the sites, 2.08 Å from the nearest.", "guest's nearest atoms' distances, Å": {"Nb": [2.4, 2.4, 2.49, 2.49, 2.49, 2.49], "N": [3.09, 3.09, 3.09, 3.09, 3.1, 3.1, 3.1, 3.1]}, "guest's Bader charge, e": -1.32, "guest's Bader volume, Å³": 18.2, "guest's moment, μB": 0.0, "relaxation volume, Å³": 17.5, "atoms around the guest (x y z from it, Å)": "Nb 0.00 0.01 2.40; Nb -0.01 -0.01 -2.40; Nb 2.49 0.00 0.00; Nb 0.00 2.49 0.00; Nb 0.00 -2.49 0.00; Nb -2.49 0.00 0.00; N 2.21 0.00 2.16; N 0.00 2.21 -2.16; N 2.21 0.00 -2.16; N 0.00 2.22 2.16; N -2.22 0.00 2.16; N 0.00 -2.22 2.16; N 0.00 -2.22 -2.16; N -2.22 0.00 -2.16; N 2.21 2.21 0.00; N -2.21 2.21 0.00; N 2.21 -2.21 0.00; N -2.21 -2.21 0.00"}, "the highest saddle, in r²SCAN": {"on a hop in which": "the guest moves 2.92 Å", "guest's nearest atoms' distances, Å": {"N": [2.23, 2.81], "Nb": [2.36, 2.43, 2.61, 2.65, 2.81]}, "guest's Bader charge, e": -1.22, "guest's Bader volume, Å³": 19.1, "guest's moment, μB": 0.0, "relaxation volume, Å³": 20.3, "atoms around the guest (x y z from it, Å)": "N 1.98 0.69 -0.77; Nb -0.91 1.74 -1.31; Nb -0.42 -1.76 1.61; Nb 1.98 0.70 1.55; Nb 2.01 -1.54 -0.78; N 1.87 -1.56 1.41; Nb -2.36 0.71 1.35; Nb -2.48 -1.42 -0.77; N -2.75 0.80 -0.85; Nb -0.32 -1.40 -2.77; Nb -0.33 2.80 1.36; N -0.35 0.82 -3.10; N -2.59 -1.50 1.36"}, "path": {"about": "Energies here are r²SCAN's with the quicker settings, over form A, which is the lowest with the final ones. These hops can be repeated without end, and each round advances the guest by 4.4 Å along [0 1 0] on average.", "forms": {"A": {"energy, eV": 0.0, "form": "The guest lies off the sites, 2.08 Å from the nearest."}, "B": {"energy, eV": 1.06, "form": "The guest lies off the sites, 2.02 Å from the nearest. Empty or shared site: N (3.0 Å from the guest). An atom of N (5.2 Å from the guest) lies off the sites, 2.15 Å from an atom of Nb."}, "C": {"energy, eV": 1.52, "form": "The guest is on a site of N, 0.06 Å from its centre. An atom of N (3.1 Å from the guest) lies off the sites, 2.14 Å from an atom of Nb."}}, "hops": [{"from": "A", "to": "B", "in which": "an atom of N moves 3.08 Å", "top, eV": 3.2}, {"from": "B", "to": "C", "in which": "the guest moves 2.92 Å", "top, eV": 3.42}, {"from": "C", "to": "B", "in which": "the guest moves 2.92 Å", "top, eV": 3.42}, {"from": "B", "to": "A", "in which": "an atom of N moves 3.08 Å", "top, eV": 3.2}]}, "run_times": ["r²SCAN relaxation of the perfect supercell, in our DFT code (112 atoms): 61 s on 16 vCPUs (AMD EPYC).", "r²SCAN single points at the full cutoff, on the fine mesh with a search for lower electronic states, and on the coarse mesh, in our DFT code, 6 runs (112 to 113 atoms): 45 to 59 s each on one H100.", "single points in PBEsol, RPBE, optB86b-vdW, in our DFT code, 2 runs (112 to 113 atoms): 11 to 29 s each on one H100.", "relaxations of a reference crystal or molecule in each functional, in our DFT code, 8 runs (1 to 7 atoms): 7 to 184 s each on 8 vCPUs (AMD EPYC, AMD EPYC 9755).", "a search for forms and paths with the learned potential PET-OMat-S 1.0, which only proposes structures, 2 runs (113 atoms): 1,396 to 1,739 s each on 8 vCPUs (AMD EPYC, Intel Xeon).", "a stretch of the search for the lowest path, which is many r²SCAN relaxations and elastic bands, in our DFT code, 3 runs (113 atoms): 247 to 345 s each on one H100.", "a search for forms and paths with the learned potential PET-MAD-S 1.6, which only proposes structures (113 atoms): 1,506 s on 8 vCPUs (Intel Xeon)."]}